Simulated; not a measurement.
{"formula": "BaCu2F8", "space_group": "I-4", "property": "orbital make-up of the electronic states", "method": {"name": "r²SCAN, with Löwdin's projections of the states", "program": "our DFT code", "known_error": "In our tests on 61 crystals, our DFT code and VASP agreed within 0.05 eV on a centre and 1 point on a share nine times in ten, but another choice of orbitals often changes a share by 10 to 60% of itself, and typically moves a centre by 0.1 eV, or by 0.3 for an early metal's d and 0.7 for a metal's p."}, "notes": ["Our DFT code projects the states on free atoms' orbitals, made orthogonal by Löwdin's method, and our own script averages over energy, so counts and shares are approximate.", "A shell's centre is the mean energy of the middle 80% of its filled states, over all its element's atoms, and its marks are the means around their 10% and 90% points. Its count includes its share of the bonds, so a formally empty shell has one too.", "What a shell has below the lowest energy that is counted, as in the 2s bands of N, O and F, is left out, so its count can be short.", "Energies are from the valence-band top, and states are counted down to −12 eV, or −17 for Ba 5p. A shell may have gaps between its marks, so its centre is a mean and needn't be a level. Weight in a distant band can pull a mark far out, and the centre too.", "The shares of the highest filled and the lowest empty state are means over any states that are degenerate with them. Those within 0.3 eV can differ, since a flatter band nearby can outweigh that state.", "The rest of the states lies in shells that aren't named, such as most elements' outer s, or in no orbital, as between the atoms. Most metals' empty p shells aren't projected on, so their neighbours' counts and shares take in part of that weight.", "The empty d shell of Ba is projected on for the shares, and not for the counts.", "The d shell of Ba is wide enough to take in part of the neighbours' states, so its weight in the filled states can be too high.", "These states are calculated without spin–orbit coupling, which would split Ba 5p.", "The remaining notes are on the crystal's structure and ground state.", "In our tests on oxides and fluorides of Cu or Ag that is beyond divalent, the gap in r²SCAN was typically 45 to 65% narrower than HSE06's, which may itself be too wide."], "caution": "The crystal's structure or ground state is in some doubt; see the notes after the results.", "values": {"filled_shells": {"Ba 5p": {"electrons_per_atom": 6.0, "centre_eV": -8.63, "lower_mark_eV": -8.8, "upper_mark_eV": -7.1}, "Cu 3d": {"electrons_per_atom": 8.8, "centre_eV": -2.11, "lower_mark_eV": -4.6, "upper_mark_eV": -0.1}, "F 2p": {"electrons_per_atom": 5.6, "centre_eV": -2.01, "lower_mark_eV": -4.3, "upper_mark_eV": -0.4}}, "shares_within_0.3_eV_of_the_valence_band_top_percent": {"F 2p": 56, "Cu 3d": 42, "the rest": 1}, "shares_within_0.3_eV_of_the_conduction_band_bottom_percent": {"F 2p": 50, "Cu 3d": 46, "Ba 5d": 1, "the rest": 3}, "shares_of_the_highest_filled_state_percent": {"F 2p": 62, "Cu 3d": 37, "the rest": 1}, "shares_of_the_lowest_empty_state_percent": {"F 2p": 48, "Cu 3d": 47, "Ba 5d": 1, "the rest": 4}}, "structure": {"cell": {"a": 9.422, "c": 7.139}, "sites": [["Ba", "2a", 0, 0, 0], ["Ba", "2c", 0, 0.5, 0.25], ["Cu", "8g", 0.1611, 0.2127, 0.6198], ["F", "8g", 0.0139, 0.8211, 0.689], ["F", "8g", 0.0497, 0.7904, 0.2799], ["F", "8g", 0.1199, 0.6154, 0.9611], ["F", "8g", 0.1632, 0.2608, 0.0441]], "relaxed_in": "r²SCAN", "starting_structure": "a guess, made by putting other elements into another crystal's structure, and relaxing or resizing it with learned potentials"}, "ground_state": {"method": "r²SCAN", "program": "our DFT code", "energy_above_hull_meV_per_atom": 63, "magnetic_order": "none"}, "notes_on_the_results": {"notes": ["The highest energy at which Ba 5p holds most of the states is −8.41 eV, and the next band begins 3.40 eV above that.", "The remaining notes are on the crystal's structure and ground state.", "Learned potentials relaxed some other structures of this formula and put them higher, and DFT didn't calculate them, so one may still be lower."]}, "run_times": {"this_property": ["Our DFT code, r²SCAN single point with density of states, 2 runs (22 atoms, 5×5×5 k-mesh, 10×10×10 k-mesh for the density of states): 59 to 78 s each on 16 vCPUs (AMD EPYC).", "Of these, the runs added for the analysis of the shells (methods run: r²SCAN) used 21 vCPU-minutes.", "Of these, the runs added for the analysis of the band edges (methods run: r²SCAN) used 16 vCPU-minutes.", "A calculation may also rest on runs that weren't added for it."]}}